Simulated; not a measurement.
{"series": "Defects on a site of Zn in zinc-blende ZnS, at the charge +2", "what_changes": "the guest", "about": "These values are gathered from the members' own records, and the series may have further members that aren't given here. A pair of members is compared in the methods that have both. The methods disagree on it if two put it in opposite orders, each by more than any stated margin, and it's otherwise too close to tell if one is within that margin. Signs are counted likewise. A percentage is null where the mean size is within the margin. Agreement between methods doesn't show that they're right.", "quantities": [{"quantity": "the relaxation volume with the Fermi level tied to the conduction band's edge, in Å³", "methods_and_checks": ["Plane-wave PAW DFT, from supercells' stresses, with each method on its own lattice. Against measurements, and as a share of their mean size, HSE06 missed the volumes of 12 dopants in Si, Ge, GaAs and diamond by 20% on average, the pressure shifts of 16 levels in Si, Ge, GaAs and InP by 19%, and the traceless dipoles of 6 defects in Si and diamond by 26%, with every clear sign right. Most of those levels' shifts are largely the band's own. No other host was checked, and so no oxide or nitride."], "members": [{"member": "Ge on a site of Zn", "HSE06": 30.5, "DD-r²SCAN": 29.7, "r²SCAN": 29.6}, {"member": "Pb on a site of Zn", "HSE06": 42.8, "DD-r²SCAN": 42.0, "r²SCAN": 42.3}, {"member": "Sn on a site of Zn", "HSE06": 39.2, "DD-r²SCAN": 38.4, "r²SCAN": 38.5}, {"member": "Ti on a site of Zn", "HSE06": 33.5, "DD-r²SCAN": 33.0, "r²SCAN": 32.2}], "agreement": {"margin": 0.7, "all methods": {"on_each_member's_sign": {"agree": 4, "disagree": 0}, "on_each_pair's_order": {"agree": 6, "disagree": 0}}, "DD-r²SCAN against HSE06": {"on_each_member's_sign": {"agree": 4, "disagree": 0}, "on_each_pair's_order": {"agree": 6, "disagree": 0}, "mean_difference": -0.725, "mean_absolute_difference_as_percent_of_the_mean_size": 2.0, "mean_absolute_difference_in_changes_between_members_as_percent_of_their_mean_size": 2.1}, "r²SCAN against HSE06": {"on_each_member's_sign": {"agree": 4, "disagree": 0}, "on_each_pair's_order": {"agree": 6, "disagree": 0}, "mean_difference": -0.85, "mean_absolute_difference_as_percent_of_the_mean_size": 2.3, "mean_absolute_difference_in_changes_between_members_as_percent_of_their_mean_size": 6.1}}}]}